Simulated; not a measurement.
{"property": "binding of a point defect to a dislocation", "host": "Mo", "host_structure": "bcc", "dislocation": "1/2⟨111⟩ 71° mixed dislocation", "burgers_vector": "1/2⟨111⟩, 2.71 Å long", "line": "⟨111⟩", "glide_plane": "{110}", "defect": "Y in place of Mo", "series": ["Substitutes for Mo, and its vacancy, at the 1/2⟨111⟩ 71° mixed dislocation in Mo, by defect", "Y in place of Mo at the dislocations of Mo, by dislocation", "Substitutional Y at the 1/2⟨111⟩ 71° mixed dislocation in bcc elements, by host"], "definition": "The defect's energy in the perfect crystal less that at its best place found at the core, each over the same cell without it, so that a positive value means attraction. The defect is defined by the atoms added and removed, and may take any shape.", "cell": "A periodic cell of 609 atoms, 8.1 Å long along the line, has two straight dislocations of opposite sign. Each lies 22 Å from the nearest other, and the cell was strained to cancel its mean normal stresses across the line, which leaves shear stresses of up to 0.6 GPa. One dislocation takes the defect.", "method": "Plane-wave PAW DFT in our DFT code, at 0 K, with no vibrations or spin–orbit coupling. Every run has a cutoff of 330 eV (the middle of its fade, and below the program's default for many elements) and Gaussian smearing of 0.25 eV. PBEsol relaxed the structures, at its own lattice. The values in r²SCAN and RPBE are single points on those, scaled to each one's own volume. Each supercell's energy follows our DFT code's search for lower electronic states, magnetic ones included. The reference is a perfect supercell of 216 atoms with the same length along the line. Forces are under 0.02 eV/Å, with the atoms over 11 Å across the line from the defect held, on a 1×1×2 k-mesh that is shifted by a quarter step. Half-shifted meshes of 2×2×8 and 3×3×8 in the two cells, run from the same moments with no new search, change PBEsol's binding by +0.10 eV, which is added to each method's value. They also decide between places within 0.08 eV.", "search": "At the core the learned potential PET-MAD made 33 relaxations, from unlike sites and from random leaps. DFT relaxed 3 structures: the lowest of those and some sites picked for their strain or bonding. The perfect crystal was searched likewise, with 1 in DFT.", "known_errors": "This kind of calculation narrowly missed its check against measurements. r²SCAN gave 9 of 13 bindings within a factor of 1.5 (median error 18%), while H in Al, N in Fe, O in Ta and Ag in Al were 36 to 70% too weak. Differences between like cases had 13 of 16 signs right, but a median error of 53%, where 50% was allowed. That covers only the hosts Al, Fe, Ni, Cu, Ag, Ta and W. In a test with embedded-atom potentials, this cell bound a vacancy 9% more strongly in W and 9% more strongly in Fe than a cell over twice as wide. In 5 DFT repeats, a line at least half as long again changed the binding by 0.015 eV (3%) on average. In 11 random cases, a search twice as wide and from another seed changed none by over 0.03 eV (3%). On nine bindings in Al, Cu, Mo and W, eight of them in smaller cells, r²SCAN in VASP differed by 0.012 eV (2%) on average, and by at most 0.035 eV (9%). On 27 in Al, Nb and Ta it differed by 0.029 eV (4%) on average, and most for Fe, whose moments differed too: by 0.12 eV (14%) in Ta, and by 0.23 eV in Nb, where our DFT code found no binding. In 58 tests of r²SCAN, PBEsol and RPBE on small cells, these settings gave forces within 0.5% of those at 600 eV with the default cores.", "doubts": ["Some of these results are doubtful; see the notes after them."], "binding_energy_eV": {"PBEsol": 1.43, "r²SCAN": 1.61, "RPBE": 1.48}, "agreement": "All find attraction. They span 0.18 eV, or 12% of their mean size.", "by_place": {"about": "PBEsol's binding at each unlike place that it relaxed, on the relaxations' mesh, plus the finer meshes' change of the best place's binding. So the other rows can be 0.1 eV off.", "columns": ["x from the core's middle (Å)", "y", "the clean site's volume (% over the crystal's)", "nearest atoms", "binding (eV)"], "rows": [[-1.3, 1.8, 12.4, "14 Mo at 2.80–3.43 Å", 1.43], [-18.5, 0.2, 0.0, "14 Mo at 2.78–3.18 Å", 0.08, "between the dislocations"], [0.0, -2.7, -4.9, "14 Mo at 2.65–3.12 Å", -0.45]]}, "structures_in_PBEsol": {"about": "Of the main states. Atoms are given in Å from the guest, with z along the line, and at the core y normal to {110}. The crystal's nearest neighbours are 2.71 Å apart. A Löwdin charge depends on its basis, and suits only a comparison of the two places.", "clean_core": {"atoms_unlike_the_crystal's_by_common_neighbour_analysis_in_2.71_ang_of_line": {"other": 4}}, "at_the_core": {"ang_from_the_core's_middle": 2.2, "side": "away from the extra half-plane (stretched)", "clean_site's_Voronoi_volume_percent_over_the_crystal's": 12.4, "nearest_atoms": "14 Mo at 2.80–3.43 Å", "ang_off_its_site": 0.23, "host_atoms_that_moved_over_0.3_bonds": 0, "Lowdin_charge_e": -0.33, "moment_added_to_the_cell_muB": 0.0, "atoms": ["Y 0.00 0.00 0.00", "Mo 0.16 -2.48 -1.28", "Mo 1.47 2.25 -0.82", "Mo -0.18 0.09 2.82", "Mo -0.20 0.04 -2.85", "Mo -1.45 2.30 0.93", "Mo 0.11 -2.46 1.50", "Mo -2.20 -2.18 0.66", "Mo -3.01 0.17 -1.04", "Mo -1.43 2.24 -1.83", "Mo 1.42 2.18 1.95", "Mo 3.05 0.10 1.19", "Mo 2.44 -2.29 -0.40", "Mo 3.04 0.10 -1.54", "Mo -2.98 0.18 1.69", "Mo -2.18 -2.15 -2.05", "Mo 2.43 -2.26 2.29"]}, "in_the_perfect_crystal": {"nearest_atoms": "14 Mo at 2.79–3.17 Å", "ang_off_its_site": 0.0, "host_atoms_that_moved_over_0.3_bonds": 0, "Lowdin_charge_e": -0.48, "moment_added_to_the_cell_muB": 0.0, "atoms": ["Y 0.00 0.00 0.00", "Mo 0.00 0.00 -2.79", "Mo 0.00 0.00 2.79", "Mo -2.63 0.00 -0.93", "Mo 2.63 0.00 0.93", "Mo 1.31 -2.28 -0.93", "Mo -1.31 2.28 0.93", "Mo 1.32 2.28 -0.93", "Mo -1.32 -2.28 0.93", "Mo 2.59 0.00 -1.83", "Mo -2.59 0.00 1.83", "Mo 1.29 -2.24 1.83", "Mo -1.29 2.24 -1.83", "Mo -1.30 -2.24 -1.83", "Mo 1.30 2.24 1.83"]}}, "notes_on_the_results": {"doubts": ["1 of the relaxations at the core gave no result."]}, "run_times": ["PBEsol relaxation of the host alone in the dipole's cell, with a search for lower electronic states, in our DFT code (609 atoms): 175 s on one H200.", "a search of a defect's sites and shapes, with the learned potential PET-MAD, 2 runs (216 to 609 atoms): 64 to 123 s each on 16 vCPUs (AMD EPYC).", "PBEsol relaxation of the defect in the dipole's cell, with a search for lower electronic states, in our DFT code, 3 runs (609 atoms): 223 to 257 s each on one H100.", "PBEsol relaxation of the defect in the dipole's cell, with a search for lower electronic states, in our DFT code, which lacked memory, which ended unfinished: 4,128 s on 32 vCPUs (AMD EPYC).", "PBEsol single point of the host alone in the dipole's cell, on a finer mesh, in our DFT code (609 atoms): 94 s on one H100.", "PBEsol single point of the defect in the dipole's cell, on a finer mesh, in our DFT code (609 atoms): 154 s on one H100.", "r²SCAN single point of the defect in the dipole's cell, with a search for lower electronic states, in our DFT code (609 atoms): 288 s on one H100.", "r²SCAN single point of the host alone in the dipole's cell, with a search for lower electronic states, in our DFT code (609 atoms): 256 s on one H100.", "RPBE single point of the defect in the dipole's cell, with a search for lower electronic states, in our DFT code (609 atoms): 178 s on one H100.", "RPBE single point of the host alone in the dipole's cell, with a search for lower electronic states, in our DFT code (609 atoms): 140 s on one H200.", "PBEsol relaxation of the host alone in the perfect supercell, with a search for lower electronic states, in our DFT code (216 atoms): 694 s on 16 vCPUs (AMD EPYC).", "PBEsol relaxation of the defect in the perfect supercell, with a search for lower electronic states, in our DFT code (216 atoms): 1,428 s on 16 vCPUs (AMD EPYC).", "PBEsol single point of the host alone in the perfect supercell, on a finer mesh, in our DFT code (216 atoms): 24 s on one H100.", "PBEsol single point of the defect in the perfect supercell, on a finer mesh, in our DFT code (216 atoms): 30 s on one H100.", "r²SCAN single point of the defect in the perfect supercell, with a search for lower electronic states, in our DFT code (216 atoms): 2,549 s on 16 vCPUs (AMD EPYC).", "r²SCAN single point of the host alone in the perfect supercell, with a search for lower electronic states, in our DFT code (216 atoms): 1,395 s on 16 vCPUs (AMD EPYC).", "RPBE single point of the defect in the perfect supercell, with a search for lower electronic states, in our DFT code (216 atoms): 1,428 s on 16 vCPUs (AMD EPYC).", "RPBE single point of the host alone in the perfect supercell, with a search for lower electronic states, in our DFT code (216 atoms): 748 s on 16 vCPUs (AMD EPYC)."]}